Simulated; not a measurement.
{"property": "energy of slip along a plane", "host": "NiAl", "host_structure": "B2", "slip": "slip by [0 0 1] on (1 1 0)", "condition": "−2% of biaxial strain", "series": ["The slip by [0 0 1] on (1 1 0) in B2 NiAl, by biaxial strain"], "definition": "It's the generalised stacking-fault energy: the excess over the perfect crystal, for each unit of area, as the crystal above a plane slips on that below. Its highest value is the unstable fault energy, and isn't a dislocation's Peierls barrier. On the straight path the atoms and the cell relax only along the normal. Its second half mirrors its first. On the free path they also relax sideways, at right angles to the vector. No atom relaxes along the vector, and the plane keeps its smallest cell, so a lower route may exist. The strain lies in the fault's plane, and the crystal is free along the normal.", "method": "r²SCAN, with plane waves and PAW, in a leaning periodic cell of 22 atoms with no vacuum, and one slip plane in its 23 Å. The learned potential PET-MAD mapped 121 shifts, up to 1.0 Å to either side of the straight path, in the unstrained neutral crystal. Its lowest route gave the free path's starts. The plane waves faded out smoothly about a cutoff of 480 eV, with Gaussian smearing of 0.2 eV, and energies are taken to zero width. It was relaxed on 12×8×2 (generalised) k-points, and its energy is on 20×14×2 (generalised). The DFT code's search for lower electronic states ran on each final structure, and included magnetic ones. PBEsol, RPBE and LDA repeated the highest points as single points on r²SCAN's structures, at 360, 360 and 360 eV. The structures were scaled by 0.999 for PBEsol, 1.018 for RPBE and 0.989 for LDA, which brings the pure host to that functional's own volume. There is no spin–orbit coupling, and no vibration or temperature. Neighbours are listed out to 3.03 Å, or to 1.22 times the nearest one's distance if that is more.", "known_errors": "The energy of slip hasn't been checked against measurements. Cells half as long again moved six curves' tops by 0.3% on average. A search on a wider grid, with about four times the points, found no lower unbroken path for any of 20 curves drawn at random. The effect of strain or of carriers hasn't been checked against measurements.", "geometry_r2SCAN": {"vector_in_the_printed_cells_ang": [-2.807, 0.0, 0.0], "its_length_ang": 2.807, "gap_between_the_atomic_planes_ang": 2.05}, "straight_path": {"highest_energy_mJ_per_m2": {"r2SCAN": 1412, "PBEsol": 1267, "RPBE": 1132, "LDA": 1286}, "agreement": "The methods agree on the sign. They span 280, or 22% of their mean size.", "its_share_of_the_vector": 0.5, "steepest_slope_r2SCAN_GPa": 16.8, "curve_r2SCAN": {"share_of_the_vector": [0.1, 0.2, 0.3, 0.4, 0.5], "energy_mJ_per_m2": [219, 670, 1075, 1333, 1412], "restoring_stress_GPa": [13.99, 16.4, 12.08, 6.27, 0.0], "expansion_along_the_normal_ang": [0.04, 0.14, 0.25, 0.33, 0.36], "shortest_distance_across_the_plane_ang": ["Al–Ni 2.39", "Ni–Al 2.38", "Al–Ni 2.41", "Al–Ni 2.44", "Ni–Al 2.45"]}, "at_the_highest_point_r2SCAN": {"on_the_coarser_mesh_mJ_per_m2": 1406, "nearest_inequivalent_atoms": [{"element": "Ni", "height_ang": -1.49, "neighbours_ang": "2 Al at 2.393, 4 Al at 2.445, 1 Al at 2.454, 2 Ni at 2.719, 2 Ni at 2.807", "bader_charge_e": -2.06}, {"element": "Al", "height_ang": -1.23, "neighbours_ang": "4 Ni at 2.445, 1 Ni at 2.454, 2 Ni at 2.543, 2 Al at 2.807, 2 Al at 2.962", "bader_charge_e": 1.85}, {"element": "Al", "height_ang": 0.97, "neighbours_ang": "4 Ni at 2.445, 1 Ni at 2.454, 2 Ni at 2.543, 2 Al at 2.807, 2 Al at 2.962", "bader_charge_e": 1.85}, {"element": "Ni", "height_ang": 1.23, "neighbours_ang": "2 Al at 2.393, 4 Al at 2.445, 1 Al at 2.454, 2 Ni at 2.719, 2 Ni at 2.807", "bader_charge_e": -2.06}, {"element": "Ni", "height_ang": 3.09, "neighbours_ang": "4 Al at 2.432, 2 Al at 2.513, 2 Al at 2.543, 2 Ni at 2.719, 2 Ni at 2.807, 2 Ni at 2.884", "bader_charge_e": -1.78}, {"element": "Al", "height_ang": 3.16, "neighbours_ang": "2 Ni at 2.393, 4 Ni at 2.432, 2 Ni at 2.455, 2 Al at 2.807, 2 Al at 2.822, 2 Al at 2.962", "bader_charge_e": 2.05}], "cell_ang": [[2.807, 0.0, 0.0], [0.0, 3.969, 0.0], [-1.403, -1.985, 22.911]], "atoms_ang": ["Ni 0.000 0.000 0.939", "Al 1.403 1.985 0.941", "Ni 0.000 1.985 2.987", "Al 1.403 0.000 2.988", "Ni 0.000 0.000 5.037", "Al 1.403 1.985 5.045", "Ni 0.000 1.985 7.130", "Al 1.403 0.000 7.051", "Ni 0.000 0.000 8.989", "Al 1.403 1.985 9.250", "Ni 1.403 1.985 11.704", "Al 0.000 0.000 11.443", "Ni 1.403 0.000 13.563", "Al 0.000 1.985 13.642", "Ni 1.403 1.985 15.656", "Al 0.000 0.000 15.648", "Ni 1.403 0.000 17.706", "Al 0.000 1.985 17.704", "Ni 1.403 1.985 19.754", "Al 0.000 0.000 19.752", "Ni 1.403 0.000 21.802", "Al 0.000 1.985 21.802"]}}, "free_path": {"highest_energy_mJ_per_m2": {"r2SCAN": 816, "PBEsol": 757, "RPBE": 663, "LDA": 784}, "agreement": "The methods agree on the sign. They span 153, or 20% of their mean size.", "its_share_of_the_vector": 0.7, "curve_r2SCAN": {"share_of_the_vector": [0.1, 0.2, 0.3, 0.4, 0.5, 0.6, 0.7, 0.8, 0.9], "energy_mJ_per_m2": [225, 663, 816, 681, 564, 681, 816, 663, 225], "restoring_stress_GPa": [14.01, 13.09, -1.48, -6.56, 0.0, 6.56, 1.48, -13.09, -14.01], "expansion_along_the_normal_ang": [0.04, 0.12, 0.14, 0.1, 0.07, 0.1, 0.14, 0.12, 0.04], "move_to_the_side_ang": [0.01, -0.35, -0.84, -1.11, -1.2, -1.11, -0.84, -0.35, 0.01], "shortest_distance_across_the_plane_ang": ["Ni–Al 2.38", "Ni–Al 2.40", "Al–Ni 2.46", "Al–Ni 2.50", "Al–Ni 2.51", "Al–Ni 2.50", "Al–Ni 2.46", "Ni–Al 2.40", "Ni–Al 2.38"]}, "at_the_highest_point_r2SCAN": {"on_the_coarser_mesh_mJ_per_m2": 820, "nearest_inequivalent_atoms": [{"element": "Al", "height_ang": -3.14, "neighbours_ang": "2 Ni at 2.428, 2 Ni at 2.433, 2 Ni at 2.472, 2 Ni at 2.482, 2 Al at 2.807, 1 Al at 2.825, 2 Al at 2.838, 1 Al at 2.871", "bader_charge_e": 2.03}, {"element": "Ni", "height_ang": -3.13, "neighbours_ang": "2 Al at 2.428, 2 Al at 2.433, 2 Al at 2.453, 2 Al at 2.493, 2 Ni at 2.807, 2 Ni at 2.834, 1 Ni at 2.841, 1 Ni at 2.878", "bader_charge_e": -2.06}, {"element": "Al", "height_ang": -1.12, "neighbours_ang": "2 Ni at 2.417, 2 Ni at 2.445, 2 Ni at 2.453, 1 Ni at 2.463, 1 Al at 2.657, 2 Al at 2.807, 1 Al at 2.825, 1 Al at 2.837", "bader_charge_e": 1.91}, {"element": "Ni", "height_ang": -1.1, "neighbours_ang": "2 Al at 2.417, 2 Al at 2.445, 1 Al at 2.463, 2 Al at 2.472, 1 Ni at 2.616, 2 Ni at 2.807, 1 Ni at 2.833, 1 Ni at 2.841", "bader_charge_e": -1.87}, {"element": "Ni", "height_ang": 1.12, "neighbours_ang": "2 Al at 2.416, 2 Al at 2.445, 1 Al at 2.463, 2 Al at 2.472, 1 Ni at 2.616, 2 Ni at 2.807, 1 Ni at 2.833, 1 Ni at 2.842", "bader_charge_e": -1.87}, {"element": "Al", "height_ang": 1.13, "neighbours_ang": "2 Ni at 2.416, 2 Ni at 2.445, 2 Ni at 2.453, 1 Ni at 2.463, 1 Al at 2.657, 2 Al at 2.807, 1 Al at 2.826, 1 Al at 2.837", "bader_charge_e": 1.91}], "cell_ang": [[2.807, 0.0, 0.0], [0.0, 3.969, 0.0], [0.842, -1.148, 22.688]], "atoms_ang": ["Ni 2.807 -0.025 0.954", "Al 1.403 1.962 0.950", "Ni 2.807 1.967 2.996", "Al 1.403 -0.017 3.004", "Ni 2.807 -0.008 5.054", "Al 1.403 1.972 5.048", "Ni 2.807 1.946 7.109", "Al 1.403 -0.036 7.101", "Ni 2.807 -0.044 9.137", "Al 1.403 1.957 9.121", "Ni 0.842 2.827 11.356", "Al 2.245 0.825 11.372", "Ni 0.842 0.835 13.384", "Al 2.245 2.817 13.391", "Ni 0.842 2.789 15.439", "Al 2.245 0.809 15.445", "Ni 0.842 0.814 17.497", "Al 2.245 2.798 17.489", "Ni 0.842 2.806 19.539", "Al 2.245 0.820 19.543", "Ni 0.842 0.816 21.591", "Al 2.245 2.801 21.591"]}}, "perfect_crystal_r2SCAN": {"space_group": "Pm-3m (221)", "unstrained_cell_to_which_the_indices_refer": {"a_ang": 2.864, "b_ang": 2.864, "c_ang": 2.864, "alpha": 90.0, "beta": 90.0, "gamma": 90.0}, "bulk_modulus_at_fixed_shape_and_sites_GPa": 176, "stress_xx_yy_zz_GPa_tension_positive": [-6.5, -9.7, 0.0], "atoms": [{"element": "Ni", "neighbours_ang": "4 Al at 2.431, 4 Al at 2.485, 2 Ni at 2.807, 4 Ni at 2.853", "bader_charge_e": -2.02}, {"element": "Al", "neighbours_ang": "4 Ni at 2.431, 4 Ni at 2.485, 2 Al at 2.807, 4 Al at 2.853", "bader_charge_e": 2.02}]}, "run_times": ["r²SCAN relaxation of the perfect crystal, in the DFT code (2 atoms): 16 s on 8 vCPUs (AMD EPYC).", "a search of paths of slip on the learned potential PET-MAD (12 atoms): 20 s on 16 vCPUs (Intel Xeon).", "r²SCAN single points of the perfect crystal, in the DFT code (22 atoms): 221 s on 8 vCPUs (AMD EPYC).", "r²SCAN relaxations and single points along a slip, in the DFT code, 3 runs (22 atoms): 711 to 4,954 s each on 16 vCPUs (Intel Xeon, Intel Xeon 6975P-C).", "PBEsol search for the perfect crystal's volume, in the DFT code (2 atoms): 5 s on 8 vCPUs (AMD EPYC).", "PBEsol single points on r²SCAN's structures, in the DFT code (22 atoms): 237 s on 16 vCPUs (Intel Xeon).", "RPBE search for the perfect crystal's volume, in the DFT code (2 atoms): 7 s on 8 vCPUs (AMD EPYC).", "RPBE single points on r²SCAN's structures, in the DFT code (22 atoms): 282 s on 16 vCPUs (AMD EPYC 9755).", "LDA search for the perfect crystal's volume, in the DFT code (2 atoms): 6 s on 8 vCPUs (AMD EPYC).", "LDA single points on r²SCAN's structures, in the DFT code (22 atoms): 253 s on 16 vCPUs (Intel Xeon)."]}